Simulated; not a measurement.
{"material": "P-43n Ag₃PO₄(100) on I-43m Ca₄Al₆O₁₃(100)", "family": "junctions of semiconductors and insulators", "design": {"substrate": "Ca4Al6O13", "film": "Ag3PO4", "fit": 1}, "method": "One abrupt interface between two stoichiometric slabs in vacuum, at 0 K, with the film strained to the substrate. Indices are on the axes of each space group's standard setting. Each crystal was relaxed beforehand in r²SCAN+rVV10 in VASP. The learned potential PET-MAD ranked its faces and endings, and with D3 chose the arrangement, and but for magnetic metals and some other magnets set the film's thinning and inner displacements and each slab's far face, which DFT holds as they are. r²SCAN+rVV10 in our DFT code (PAW, 480 eV, dipole correction) relaxed up to 6 Å on each side of the interface, and the same atoms of each slab alone, for up to three pairs of endings. The values are those of the pair with the highest work of separation less the cost of its two cuts, which is the potential's less what the bare slabs gain in DFT. Band edges are those of the unstrained bulk crystals in HSE06, plus any spin–orbit shift from r²SCAN in VASP, lined up by the atoms' potentials in each slab's middle, and followed to the interface along any field there.", "check_against_measurements": {"summary": "The valence offsets were compared with published measurements on 103 pairs, whatever face was measured, and the conduction offsets on 40, many of them derived from measured gaps. They were 0.91 and 0.93 eV off (root mean square). Half of the valence offsets were within 0.38 eV, but 19 missed by over 1 eV, and the worst by 3.9 eV. Sorted afterwards, those with a face that is said to be made neutral by a partly filled plane, or with a warning of a field, did no better than predicting no change, and those with a gap of over 6 eV were about 1.2 eV off. The work and the dipole are unchecked. About a fifth of the library was added after this comparison: most of its magnets, ordered alloys and semimetals, every crystal of over 24 atoms, and those with Pr, Nd or a noble gas.", "properties": {"valence offset": {"bar": "missed, with a mean error in a change of 0.92 eV, against a bar of 0.35 and 1.76 for predicting no change", "least_change_taken_as_resolved": "0.95 eV"}, "conduction offset": {"bar": "missed, with a mean error in a change of 0.70 eV, against a bar of 0.35 and 1.42 for predicting no change", "least_change_taken_as_resolved": "0.95 eV"}}}, "warnings": ["Nothing tests how far the two crystals would react in time, or whether this interface could be grown. Other faces, endings or oxygen contents can give very different values."], "caution": "Some of these results are doubtful; see the notes after them.", "substrate": {"formula": "Ca4Al6O13", "space_group": "I-43m", "lattice_lengths_A": [8.784, 8.784, 8.784], "face": "(100)", "cells_in_the_ending": 1, "outer_planes_before_relaxing": "CaO, Al at 1.0 Å, CaO₃ at 1.9 Å, O₂ at 2.4 Å (the cut goes through a plane of Ca₂O₄, and leaves it partly filled, with CaO)", "on_the_relaxed_bare_face": "each element's outermost atom lies at a depth of 0.0 Å for O, 0.1 Å for Ca and 0.6 Å for Al", "hse06_gap_eV": 5.6, "r2scan_rvv10_gap_without_spin_orbit_coupling_eV": 4.43, "spin_orbit_coupling_included": false, "bare_ionisation_energy_eV": 6.26, "bare_electron_affinity_eV": 0.67}, "film": {"formula": "Ag3PO4", "space_group": "P-43n", "lattice_lengths_A": [5.982, 5.982, 5.982], "face": "(100)", "cells_in_the_ending": 2, "outer_planes_before_relaxing": "Ag, O₄ at 0.6 Å, Ag₄P₂ at 1.5 Å, O₄ at 2.4 Å", "on_the_relaxed_bare_face": "each element's outermost atom lies at a depth of 0.0 Å for Ag, 0.3 Å for O and 1.1 Å for P", "note": "The lattice lengths are the unstrained crystal's, and the bare levels the strained film's.", "hse06_gap_eV": 1.77, "r2scan_rvv10_gap_without_spin_orbit_coupling_eV": 0.56, "spin_orbit_coupling_included": true, "bare_ionisation_energy_eV": 6.61, "bare_electron_affinity_eV": 4.84}, "fit": "2 cells of Ag₃PO₄(100) on 1 of Ca₄Al₆O₁₃(100), with [01-1] along [001], in 77.2 Å² and 243 atoms; the film is strained by +3.8% and +3.8% in the plane and −4.9% along its normal", "values": {"valence_offset_eV": 1.15, "conduction_offset_eV": -2.67, "work_of_separation_J_per_m2": 1.37, "shortest_distance_across_A": 1.79, "interface_dipole_eV": 1.5, "alignment": "straddling (type I), with the lower conduction edge in Ag₃PO₄ and the higher valence edge in Ag₃PO₄"}, "standard_errors": {}, "definitions": {"valence_offset_eV": "The film's valence edge less the substrate's.", "conduction_offset_eV": "The film's conduction edge less the substrate's.", "work_of_separation_J_per_m2": "The energy to part the interface into two relaxed slabs, with the film still strained.", "shortest_distance_across_A": "The shortest distance between an atom of the substrate and one of the film.", "interface_dipole_eV": "How far joining raises the film's levels against the substrate's, from where a common vacuum level puts them."}, "search": ["the learned potential PET-MAD, with D3's dispersion, relaxed 32 placings, and has a work of separation of 1.43 J/m² for this one", "Ca₄Al₆O₁₃ ends, before relaxing and in one cell of its face, in CaO, Al at 1.0 Å, CaO₃ at 1.9 Å, O₂ at 2.4 Å (the cut goes through a plane of Ca₂O₄, and leaves it partly filled, with CaO)", "Ag₃PO₄(100) is made neutral by a partly filled outer plane, and ends, before relaxing and in 2 cells of its face, in Ag, O₄ at 0.6 Å, Ag₄P₂ at 1.5 Å, O₄ at 2.4 Å"], "other_endings": [], "bonding": "shortest distance across 1.79 Å (O–Al, the film's atom first); contacts within 1.17 times their covalent radii and 0.7 Å of both atoms' shortest: O–Al 2.6 per nm² at 1.79–1.88 Å, Ag–O 6.5 per nm² at 2.09–2.47 Å, O–Ca 3.9 per nm² at 2.31–2.60 Å, Ag–Ca 1.3 per nm² at 3.00 Å", "structure": {"cell_A": [[8.784, 0.0, 0.0], [0.0, 8.784, 0.0], [0.0, 0.0, 60.48]], "symbols": "O Ca Al Ca O O O O O Al Al Al Al O O O O O O O Ca Ca Al Al Ca Ca O O O O O O Al Al Al Al O O O O O O O Ca Ca Al Al Ca Ca O O O O O O Al Al Al Al O O O O O O O Ca Ca Al Al Ca Ca O O O O O O Al Al Al Al O O O O O O O Ca Ca Al Al Ca Ca O O O O O O Al Al Al Al O O O O O O Ca Al Ca O Ag O O O O Ag Ag P Ag Ag P O O O O Ag Ag O O O O Ag Ag P Ag Ag P O O O O Ag Ag O O O O Ag Ag P Ag Ag P O O O O Ag Ag O O O O Ag Ag P Ag Ag P O O O O Ag Ag O O O O Ag Ag P Ag Ag P O O O O Ag Ag O O O O Ag Ag P Ag Ag P O O O O Ag Ag O O O O Ag Ag P Ag Ag P O O O O Ag Ag O O O O Ag Ag P Ag Ag P O O O O Ag", "substrate_atoms": 115, "positions_from_the_learned_potential_A": [[0.8, 2.04, 7.89], [3.03, 1.89, 7.96], [0.29, 3.56, 8.46], [7.35, 1.17, 9.09], [4.99, 1.2, 8.98], [7.48, 3.46, 9.05], [1.29, 4.85, 8.89], [3.2, 3.09, 9.71], [5.71, 5.69, 9.55], [6.62, 4.37, 10.27], [4.61, 6.43, 10.56], [2.23, 4.42, 10.29], [4.48, 2.11, 10.4], [8.44, 0.33, 10.74], [3.15, 5.72, 11.06], [5.65, 3.17, 11.14], [3.62, 1.18, 11.62], [5.22, 7.58, 11.65], [1.28, 3.7, 11.59], [7.58, 5.14, 11.52], [7.53, 7.42, 11.75], [1.32, 1.42, 11.73], [0.0, 4.4, 12.55], [4.39, 8.78, 12.64], [2.99, 5.71, 13.41], [5.78, 3.04, 13.41], [0.77, 5.64, 13.52], [8.02, 3.18, 13.55], [3.18, 7.94, 13.59], [5.58, 0.81, 13.61], [7.55, 7.55, 14.0], [1.23, 1.23, 14.0], [2.2, 8.78, 14.78], [0.0, 2.2, 14.78], [6.59, 0.0, 14.78], [0.0, 6.59, 14.78], [4.39, 4.39, 14.78], [7.55, 1.23, 15.57], [1.23, 7.55, 15.57], [8.0, 5.62, 16.01], [0.79, 3.16, 16.01], [5.62, 8.0, 16.01], [3.16, 0.79, 16.01], [3.04, 3.04, 16.13], [5.74, 5.74, 16.13], [4.39, 0.0, 16.98], [0.0, 4.39, 16.98], [7.43, 1.35, 17.83], [1.35, 7.43, 17.83], [5.18, 1.23, 17.95], [3.6, 7.55, 17.95], [7.55, 3.6, 17.95], [1.23, 5.18, 17.95], [3.16, 3.16, 18.39], [5.62, 5.62, 18.39], [6.59, 4.39, 19.17], [4.39, 6.59, 19.17], [2.2, 4.39, 19.17], [4.39, 2.2, 19.17], [0.0, 0.0, 19.17], [3.16, 5.62, 19.96], [5.62, 3.16, 19.96], [3.6, 1.23, 20.4], [5.18, 7.55, 20.4], [1.23, 3.6, 20.4], [7.55, 5.18, 20.4], [7.43, 7.43, 20.52], [1.35, 1.35, 20.52], [0.0, 4.39, 21.37], [4.39, 0.0, 21.37], [3.04, 5.74, 22.22], [5.74, 3.04, 22.22], [0.79, 5.62, 22.34], [8.0, 3.16, 22.34], [3.16, 8.0, 22.34], [5.62, 0.79, 22.34], [7.55, 7.55, 22.78], [1.23, 1.23, 22.78], [2.2, 8.78, 23.57], [0.0, 2.2, 23.57], [6.59, 0.0, 23.57], [0.0, 6.59, 23.57], [4.39, 4.39, 23.57], [7.55, 1.23, 24.35], [1.23, 7.55, 24.35], [8.0, 5.67, 24.82], [0.76, 3.19, 24.8], [5.6, 7.94, 24.79], [3.18, 0.74, 24.81], [3.02, 3.0, 24.83], [5.77, 5.7, 25.18], [4.41, 8.75, 25.81], [8.76, 4.42, 25.78], [7.48, 1.43, 26.59], [1.39, 7.35, 26.51], [5.2, 1.23, 26.72], [3.65, 7.62, 26.94], [7.39, 3.78, 26.65], [1.12, 5.12, 26.89], [3.26, 3.36, 27.01], [5.7, 5.86, 27.6], [6.67, 4.49, 28.09], [4.29, 6.66, 28.25], [2.19, 4.32, 28.02], [4.4, 2.32, 27.83], [0.29, 0.16, 27.37], [3.11, 5.54, 28.89], [5.72, 3.14, 28.66], [3.68, 1.49, 29.18], [1.38, 3.32, 29.24], [7.85, 4.84, 29.37], [1.46, 0.97, 28.94], [8.6, 3.36, 30.02], [5.73, 1.46, 30.2], [8.1, 1.66, 29.97], [5.52, 1.3, 52.59], [7.57, 0.73, 52.35], [6.75, 7.1, 52.21], [4.38, 4.27, 52.18], [3.49, 1.89, 52.3], [4.91, 6.86, 51.12], [6.26, 4.4, 51.13], [7.65, 8.15, 51.55], [0.21, 2.37, 51.68], [2.06, 0.31, 51.46], [3.4, 3.27, 51.54], [7.13, 8.41, 50.09], [0.35, 7.71, 51.48], [1.94, 3.74, 51.56], [3.84, 3.04, 50.06], [5.58, 1.45, 49.9], [1.18, 5.72, 50.38], [7.88, 2.19, 49.53], [7.87, 4.72, 49.7], [3.3, 6.6, 49.68], [3.41, 0.34, 49.52], [6.65, 6.66, 48.67], [0.25, 0.19, 48.78], [3.35, 7.83, 48.7], [2.11, 2.27, 48.69], [4.62, 4.73, 48.68], [7.86, 3.5, 48.72], [4.62, 7.77, 47.82], [2.05, 7.79, 47.85], [0.35, 3.56, 47.82], [6.57, 3.54, 47.86], [5.63, 1.25, 47.23], [1.23, 5.64, 47.23], [7.78, 0.34, 46.69], [7.86, 6.56, 46.68], [3.39, 4.73, 46.69], [3.47, 2.17, 46.68], [4.59, 6.68, 45.82], [6.66, 4.61, 45.83], [7.82, 7.84, 45.81], [0.2, 2.29, 45.82], [2.27, 0.22, 45.83], [3.43, 3.45, 45.81], [6.54, 7.85, 44.93], [0.32, 7.83, 44.94], [2.15, 3.46, 44.93], [4.72, 3.44, 44.94], [5.63, 1.25, 44.38], [1.23, 5.64, 44.38], [7.81, 2.16, 43.85], [7.84, 4.73, 43.85], [3.42, 6.55, 43.85], [3.45, 0.33, 43.85], [6.67, 6.68, 42.96], [0.21, 0.23, 42.96], [3.43, 7.84, 42.98], [2.27, 2.29, 42.96], [4.6, 4.62, 42.96], [7.82, 3.45, 42.98], [4.71, 7.87, 42.1], [2.15, 7.81, 42.1], [0.32, 3.48, 42.1], [6.54, 3.42, 42.1], [5.63, 1.25, 41.54], [1.23, 5.64, 41.54], [7.78, 0.34, 41.0], [7.86, 6.56, 40.99], [3.39, 4.73, 41.0], [3.47, 2.17, 40.99], [4.59, 6.68, 40.13], [6.66, 4.61, 40.14], [7.82, 7.84, 40.12], [0.2, 2.29, 40.13], [2.27, 0.22, 40.14], [3.43, 3.45, 40.12], [6.54, 7.85, 39.24], [0.32, 7.83, 39.25], [2.15, 3.46, 39.24], [4.72, 3.44, 39.25], [5.63, 1.25, 38.69], [1.23, 5.64, 38.69], [7.81, 2.16, 38.16], [7.84, 4.73, 38.16], [3.42, 6.55, 38.16], [3.45, 0.33, 38.16], [6.67, 6.68, 37.27], [0.21, 0.23, 37.27], [3.43, 7.84, 37.29], [2.27, 2.29, 37.27], [4.6, 4.62, 37.27], [7.82, 3.45, 37.29], [4.71, 7.87, 36.41], [2.15, 7.81, 36.41], [0.32, 3.48, 36.41], [6.54, 3.42, 36.41], [5.63, 1.25, 35.85], [1.23, 5.64, 35.85], [7.95, 0.55, 35.22], [7.95, 6.82, 35.19], [4.0, 4.78, 34.96], [3.38, 2.31, 35.16], [4.44, 7.09, 34.1], [6.33, 5.17, 34.92], [7.88, 8.07, 34.31], [0.39, 2.26, 34.33], [2.39, 0.33, 34.35], [3.28, 3.61, 34.26], [6.61, 8.16, 33.43], [0.37, 8.07, 33.35], [1.81, 4.03, 34.06], [3.91, 3.25, 32.9], [5.45, 1.44, 33.21], [1.21, 5.87, 32.75], [7.12, 3.09, 33.64], [7.09, 5.42, 32.66], [3.52, 6.6, 31.97], [3.94, 0.3, 31.74], [6.48, 6.71, 31.0], [8.67, 0.58, 31.69], [3.51, 7.81, 31.01], [2.82, 2.55, 31.07], [4.49, 4.67, 30.6], [7.26, 3.92, 32.37], [4.64, 7.57, 29.86], [2.12, 7.94, 30.34], [8.72, 3.75, 31.78], [6.26, 3.41, 31.32], [0.62, 6.36, 29.83]], "relaxed_positions_A": [[0.8, 2.04, 7.89], [3.03, 1.89, 7.96], [0.29, 3.56, 8.46], [7.35, 1.17, 9.09], [4.99, 1.2, 8.98], [7.48, 3.46, 9.05], [1.29, 4.85, 8.89], [3.2, 3.09, 9.71], [5.71, 5.69, 9.55], [6.62, 4.37, 10.27], [4.61, 6.43, 10.56], [2.23, 4.42, 10.29], [4.48, 2.11, 10.4], [8.44, 0.33, 10.74], [3.15, 5.72, 11.06], [5.65, 3.17, 11.14], [3.62, 1.18, 11.62], [5.22, 7.58, 11.65], [1.28, 3.7, 11.59], [7.58, 5.14, 11.52], [7.53, 7.42, 11.75], [1.32, 1.42, 11.73], [0.0, 4.4, 12.55], [4.39, 8.78, 12.64], [2.99, 5.71, 13.41], [5.78, 3.04, 13.41], [0.77, 5.64, 13.52], [8.02, 3.18, 13.55], [3.18, 7.94, 13.59], [5.58, 0.81, 13.61], [7.55, 7.55, 14.0], [1.23, 1.23, 14.0], [2.2, 8.78, 14.78], [0.0, 2.2, 14.78], [6.59, 0.0, 14.78], [0.0, 6.59, 14.78], [4.39, 4.39, 14.78], [7.55, 1.23, 15.57], [1.23, 7.55, 15.57], [8.0, 5.62, 16.01], [0.79, 3.16, 16.01], [5.62, 8.0, 16.01], [3.16, 0.79, 16.01], [3.04, 3.04, 16.13], [5.74, 5.74, 16.13], [4.39, 0.0, 16.98], [0.0, 4.39, 16.98], [7.43, 1.35, 17.83], [1.35, 7.43, 17.83], [5.18, 1.23, 17.95], [3.6, 7.55, 17.95], [7.55, 3.6, 17.95], [1.23, 5.18, 17.95], [3.16, 3.16, 18.39], [5.62, 5.62, 18.39], [6.59, 4.39, 19.17], [4.39, 6.59, 19.17], [2.2, 4.39, 19.17], [4.39, 2.2, 19.17], [0.0, 0.0, 19.17], [3.16, 5.62, 19.96], [5.62, 3.16, 19.96], [3.6, 1.23, 20.4], [5.18, 7.55, 20.4], [1.23, 3.6, 20.4], [7.55, 5.18, 20.4], [7.43, 7.43, 20.52], [1.35, 1.35, 20.52], [0.0, 4.39, 21.37], [4.39, 0.0, 21.37], [3.04, 5.74, 22.22], [5.74, 3.04, 22.22], [0.79, 5.62, 22.34], [8.0, 3.16, 22.34], [3.16, 8.0, 22.34], [5.62, 0.79, 22.34], [7.55, 7.55, 22.78], [1.23, 1.23, 22.78], [2.2, 8.78, 23.57], [0.0, 2.2, 23.57], [6.59, 0.0, 23.57], [0.0, 6.59, 23.57], [4.39, 4.39, 23.57], [7.55, 1.23, 24.35], [1.23, 7.55, 24.35], [8.01, 5.67, 24.83], [0.76, 3.19, 24.81], [5.6, 7.95, 24.8], [3.17, 0.74, 24.82], [3.02, 3.0, 24.82], [5.77, 5.7, 25.15], [4.4, 8.74, 25.81], [8.76, 4.42, 25.78], [7.47, 1.41, 26.59], [1.36, 7.35, 26.52], [5.19, 1.22, 26.73], [3.63, 7.6, 26.93], [7.4, 3.76, 26.65], [1.12, 5.12, 26.91], [3.26, 3.35, 27.01], [5.71, 5.88, 27.59], [6.67, 4.49, 28.07], [4.29, 6.66, 28.24], [2.2, 4.32, 28.03], [4.4, 2.32, 27.83], [0.24, 0.13, 27.44], [3.12, 5.53, 28.89], [5.72, 3.14, 28.64], [3.67, 1.51, 29.18], [1.37, 3.33, 29.26], [7.85, 4.86, 29.35], [1.45, 0.98, 28.96], [8.59, 3.39, 30.04], [5.75, 1.43, 30.16], [8.12, 1.67, 30.02], [5.5, 1.31, 52.56], [7.56, 0.74, 52.32], [6.74, 7.11, 52.18], [4.37, 4.27, 52.15], [3.48, 1.9, 52.27], [4.9, 6.87, 51.09], [6.24, 4.41, 51.1], [7.64, 8.16, 51.52], [0.2, 2.37, 51.65], [2.05, 0.31, 51.43], [3.39, 3.27, 51.52], [7.12, 8.42, 50.06], [0.33, 7.72, 51.45], [1.92, 3.75, 51.54], [3.83, 3.04, 50.03], [5.57, 1.46, 49.88], [1.17, 5.72, 50.35], [7.87, 2.2, 49.5], [7.86, 4.73, 49.67], [3.29, 6.6, 49.65], [3.39, 0.35, 49.49], [6.64, 6.66, 48.65], [0.24, 0.2, 48.75], [3.34, 7.84, 48.67], [2.1, 2.27, 48.66], [4.61, 4.74, 48.65], [7.85, 3.5, 48.69], [4.61, 7.77, 47.79], [2.04, 7.8, 47.82], [0.33, 3.56, 47.79], [6.55, 3.54, 47.83], [5.61, 1.26, 47.2], [1.22, 5.65, 47.2], [7.77, 0.34, 46.66], [7.84, 6.56, 46.66], [3.38, 4.73, 46.66], [3.45, 2.17, 46.66], [4.58, 6.69, 45.79], [6.65, 4.62, 45.8], [7.81, 7.84, 45.78], [0.18, 2.29, 45.79], [2.26, 0.22, 45.8], [3.42, 3.45, 45.78], [6.53, 7.86, 44.91], [0.31, 7.84, 44.91], [2.14, 3.46, 44.91], [4.7, 3.44, 44.91], [5.61, 1.26, 44.36], [1.22, 5.65, 44.36], [7.8, 2.17, 43.82], [7.83, 4.73, 43.82], [3.41, 6.56, 43.82], [3.43, 0.34, 43.82], [6.65, 6.68, 42.93], [0.2, 0.23, 42.93], [3.42, 7.84, 42.95], [2.26, 2.29, 42.93], [4.59, 4.62, 42.93], [7.81, 3.45, 42.95], [4.7, 7.87, 42.07], [2.14, 7.81, 42.07], [0.31, 3.48, 42.07], [6.53, 3.42, 42.07], [5.61, 1.26, 41.51], [1.22, 5.65, 41.51], [7.77, 0.34, 40.97], [7.84, 6.56, 40.97], [3.38, 4.73, 40.97], [3.45, 2.17, 40.97], [4.58, 6.69, 40.1], [6.65, 4.62, 40.11], [7.81, 7.84, 40.09], [0.18, 2.29, 40.1], [2.26, 0.22, 40.11], [3.42, 3.45, 40.09], [6.53, 7.86, 39.22], [0.31, 7.84, 39.22], [2.14, 3.46, 39.22], [4.7, 3.44, 39.22], [5.61, 1.26, 38.67], [1.22, 5.65, 38.67], [7.8, 2.17, 38.13], [7.83, 4.73, 38.13], [3.41, 6.56, 38.13], [3.43, 0.34, 38.13], [6.65, 6.68, 37.24], [0.2, 0.23, 37.24], [3.42, 7.84, 37.26], [2.26, 2.29, 37.24], [4.59, 4.62, 37.24], [7.81, 3.45, 37.26], [4.7, 7.87, 36.38], [2.14, 7.81, 36.38], [0.31, 3.48, 36.38], [6.53, 3.42, 36.38], [5.61, 1.26, 35.82], [1.22, 5.65, 35.82], [7.96, 0.54, 35.18], [7.95, 6.81, 35.2], [3.98, 4.77, 34.97], [3.38, 2.29, 35.15], [4.43, 7.12, 34.08], [6.31, 5.18, 34.91], [7.88, 8.05, 34.29], [0.38, 2.28, 34.32], [2.35, 0.33, 34.35], [3.29, 3.59, 34.25], [6.61, 8.13, 33.42], [0.37, 8.03, 33.34], [1.81, 3.99, 34.03], [3.95, 3.25, 32.9], [5.48, 1.4, 33.17], [1.24, 5.83, 32.68], [7.09, 3.07, 33.62], [6.97, 5.41, 32.66], [3.54, 6.61, 31.96], [3.99, 0.3, 31.71], [6.63, 6.73, 30.93], [8.65, 0.55, 31.7], [3.54, 7.81, 30.99], [2.86, 2.58, 31.08], [4.51, 4.71, 30.62], [7.21, 3.92, 32.36], [4.65, 7.55, 29.85], [2.14, 7.96, 30.34], [8.69, 3.82, 31.78], [6.26, 3.38, 31.28], [0.61, 6.4, 29.8]], "largest_force_eV_per_A": 0.054}, "notes_on_the_results": {"warnings": ["Ca₄Al₆O₁₃'s bare levels, and so the dipole, are those of its partly filled plane, and may be far from a real surface's. So may the line-up, where the crystals hardly bond.", "Ag₃PO₄'s bare levels, and so the dipole, are those of its partly filled plane, and may be far from a real surface's. So may the line-up, where the crystals hardly bond.", "The joined cell has rearranged, moving an atom of O in Ca₄Al₆O₁₃ by 1.9 Å and an atom of O in Ag₃PO₄ by 1.6 Å, and another search could end elsewhere.", "The crystals have begun to react or mix, and the values include that. These atoms have lost at least half of their shortest bonds to their own crystal, and are bonded to the other: 1 Ag of Ag₃PO₄ (from O to O).", "Alone, the slab of Ca₄Al₆O₁₃ has rearranged, moving an atom of Ca by 1.4 Å, much as in the joined cell. Its bare levels are that slab's, and the work is measured against it.", "Alone, the slab of Ag₃PO₄ has rearranged, moving an atom of O by 1.3 Å. Its bare levels are that slab's, and the work is measured against it."]}, "run_times": ["structure search with the learned potential PET-MAD and D3 (243 atoms): 1,096 s on 16 vCPUs (Intel Xeon).", "r²SCAN+rVV10 potentials and edges of a bulk crystal in our DFT code, 2 runs (16 to 23 atoms): 12 to 21 s each on 16 vCPUs (Intel Xeon).", "HSE06 band edges of a bulk crystal in our DFT code, 2 runs (16 to 23 atoms): 15 to 90 s each on 16 vCPUs (AMD EPYC).", "r²SCAN+rVV10 relaxation of a slab in our DFT code, 3 runs (115 to 243 atoms): 90 to 663 s each on 16 vCPUs (Intel Xeon).", "r²SCAN+rVV10 single point of a slab in our DFT code (243 atoms): 512 s on 60 vCPUs (Intel Xeon).", "r²SCAN+rVV10 single point of a slab in our DFT code, 2 runs (115 to 128 atoms): 109 to 219 s each on 16 vCPUs (Intel Xeon)."]}